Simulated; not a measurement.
{"property": "local vibrational modes of a defect", "host": "4H-SiC", "formula": "SiC", "defect": "Cl on a site of C", "symbol": "Cl_C", "charge": "0", "space_group_of_the_host": "P6_3mc", "series": ["Local modes of an atom on a site of C in 4H-SiC", "Local modes of Cl_C in 4H-SiC, by charge", "Local modes of Cl_C(0) across hosts"], "method": "Every value is calculated by DFT, and not measured, in the plane-wave PAW program VASP 6.6.1, and is in the meta-GGA r²SCAN unless it's under another method's name. The cell has 96 sites, on the lattice of r²SCAN in our DFT code, with one mean-value k-point, a cutoff of 500 eV and the PAW files C_GW_new, Cl_GW and Si. Each run began with a rough one in PBEsol. The form and spin that it starts from were the lowest at this charge in HSE06, in a search of many sites, shapes and spins in our DFT code, on an earlier build, in which this charge is stable for some Fermi levels. That leaves out states whose carrier spreads into the host's bands. Such a search misses a lower form in about 4% of cases. r²SCAN relaxed that start, and moved the light atom (Cl#1) by ±0.02 Å along three axes. The other force constants began as the perfect supercell's in r²SCAN, with guessed springs for new bonds. Those that a local mode needs were then calculated, by further moves along it, until at least 95% of it lay along calculated moves. That analysis is by our own code. To compare methods, the screened hybrid HSE06 and the GGAs PBEsol and RPBE were each set to relax the defect in that cell, and to move one light atom there along its stiffest axis. All keep that one lattice. Each method's own would change its values. There is no dispersion term, spin–orbit coupling, temperature or zero-point expansion of the lattice.", "lab_check": "For modes of heavier atoms, r²SCAN passed a check against 45 measured lines in semiconductors, with none in an oxide. It found no mode for one. Its harmonic values of the rest were 2.0% off on average and 9% at worst, and its changes between defects in one host were 8% off, with the right sign in 269 of the 270 that were over 3%. HSE06 was about 2% off, and PBEsol and RPBE 3 to 4% too low. Over both H and heavier atoms, 45 isotope shifts were 4.6% off. Most of the measured lines were read in abstracts, reviews and tables, and no mode in a gap of the host's bands was among them.", "known_error": "In 95 defects in oxides, nitrides and other crystals with wide gaps, a cell of about twice this size changed local modes by 0.5% on average and 2.6% at most, but for one that relaxed otherwise. A 2×2×2 k-mesh changed those of about 120 defects by 0.2% on average and 3% at most. Harder PAW files at 950 eV changed 115 defects' modes by 0.5% on average and 7% at most. Moving every atom changed three defects' by at most 0.2%. A mode near a band's edge can count as local in one cell and not in another, and one can be missed if it's weakly localised, above all in a gap, or if it lies mostly on a displaced neighbour. Under 1,000 cm⁻¹ HSE06's values, which come from its forces, are now and then rough. ", "definitions": "A local mode here lies outside the perfect crystal's phonon bands (over 1% above their top, or in a gap and 2.5% clear of them), and has at least 30% of its kinetic energy on the light atoms and their neighbours. The defect's other atoms may have modes of their own, which are given apart, and only where they were calculated and lie over 2% above the bands. The point group is that of the atoms within about 3 Å of the defect, to 0.05 Å. Modes that it makes degenerate are given as one, at their mean, since the cell's shape and its k-points can split them, and can lower the point group too. Wavenumbers are harmonic unless they're called anharmonic, and are for each element's commonest isotope. Whether a mode shows in infrared absorption or Raman scattering isn't calculated. A light atom's force constants and own wavenumbers are with every other atom held, along its three principal axes, and aren't lines of a spectrum. Its quartiles are those of the wavenumbers among which its kinetic energy along that axis is shared once all atoms move. Inside the host's bands these are rough, since they rest mostly on the perfect crystal's force constants, and are no sharp lines. A small v is a vacancy.", "notes": ["PBEsol has no values, as by our test it relaxed to another structure, or put the unpaired electrons elsewhere."], "structure_in_r²SCAN": {"shape": "One Cl lies on a 4-fold site of C, with 4 Si at 2.22 to 2.58 Å. Of the host's other atoms, these have drawn together: Si–Si from 3.08 to 2.50 Å, Si–Si from 3.08 to 2.52 Å and Si–Si from 3.08 to 2.52 Å.", "point_group": "Cs", "atoms_Å": {"Cl#1": "0.000 0.000 0.000", "Si#2": "1.819 -1.050 0.729", "Si#3": "-1.815 -1.056 0.730", "Si#4": "0.003 0.000 -2.501", "Si#5": "0.006 2.433 0.854"}, "largest_force_left_eV/Å": 0.009}, "electrons_in_r²SCAN": {"net_spin_μB": 1, "moments_in_the_atoms'_spheres_μB": {"Si#4": 0.15}, "least_gap_within_one_spin_at_the_k_point_eV": 0.97, "energies_of_other_net_spins_above_it_unrelaxed_eV": {"3 μB": 0.86}}, "top_of_the_host's_phonon_bands_in_r²SCAN": "956 cm⁻¹, from the force constants of a perfect cell of 160 sites. Those lack the long-range field of the longest longitudinal optical waves, which may lie higher, or in a gap. Without that field a gap among the optical bands can also close, and a mode in it then isn't listed.", "local_modes": "In r²SCAN none was found about Cl#1, whose motion is shared among the host's own modes, or only weakly localised.", "light_atoms_in_r²SCAN": [{"atom": "Cl#1", "neighbours_Å": {"Si#2": 2.223, "Si#3": 2.223, "Si#4": 2.501, "Si#5": 2.579}, "principal_axes": [{"axis": "-1.00 0.01 -0.04", "force_constant_eV/Å²": 11.5, "own_wavenumber_cm⁻¹": 299, "quartiles_cm⁻¹": [240, 290, 340]}, {"axis": "-0.04 -0.80 0.59", "force_constant_eV/Å²": 10.4, "own_wavenumber_cm⁻¹": 285, "quartiles_cm⁻¹": [230, 250, 310]}, {"axis": "-0.02 0.59 0.80", "force_constant_eV/Å²": 7.33, "own_wavenumber_cm⁻¹": 239, "quartiles_cm⁻¹": [220, 220, 250]}]}], "own_wavenumber_of_Cl#1_along_its_stiffest_axis": {"by_method_cm⁻¹": {"r²SCAN": 299, "HSE06": 300, "RPBE": 275}, "methods'_range_as_%_of_their_mean": 8.8}, "bonds_by_method_Å": {"mean from Cl#1 to Si#2 and Si#3": {"r²SCAN": 2.223, "HSE06": 2.22, "RPBE": 2.276}}, "host_crystal": {"primitive_cell_Å": ["3.0779 0.0000 0.0000", "-1.5390 2.6655 0.0000", "0.0000 0.0000 10.0772"], "supercell_matrices": {"96 sites": [[4, 2, 0], [-2, 2, 0], [1, 2, 1]]}}, "run_times": ["r²SCAN relaxation, force constants and local modes, in VASP, in the small cell (96 atoms): 1,279 s on 16 vCPUs (AMD EPYC).", "HSE06 relaxation and displacements, in VASP, in the small cell (96 atoms): 1,346 s on 32 vCPUs (AMD EPYC).", "PBEsol relaxation and displacements, in VASP, in the small cell (96 atoms): 545 s on 16 vCPUs (AMD EPYC).", "RPBE relaxation and displacements, in VASP, in the small cell (96 atoms): 493 s on 16 vCPUs (AMD EPYC).", "r²SCAN single point at another spin, in VASP, in the small cell (96 atoms): 87 s on 16 vCPUs (AMD EPYC)."]}